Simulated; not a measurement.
{"formula": "HfNbAl6", "space_group": "P4/mmm", "property": "orbital make-up of the electronic states", "method": {"name": "r²SCAN, with Löwdin's projections of the states", "program": "our DFT code", "known_error": "In our tests on 61 crystals, our DFT code and VASP agreed within 0.05 eV on a centre and 1 point on a share nine times in ten, but another choice of orbitals often changes a share by 10 to 60% of itself, and typically moves a centre by 0.1 eV, or by 0.3 for an early metal's d and 0.7 for a metal's p."}, "notes": ["Our DFT code projects the states on free atoms' orbitals, made orthogonal by Löwdin's method, and our own script averages over energy, so counts and shares are approximate.", "A shell's centre is the mean energy of the middle 80% of its filled states, over all its element's atoms, and its marks are the means around their 10% and 90% points. Its count includes its share of the bonds, so a formally empty shell has one too.", "Energies are from the Fermi level, and states are counted down to −17 eV. A shell may have gaps between its marks, so its centre is a mean and needn't be a level. Weight in a distant band can pull a mark far out, and the centre too.", "Densities of states are of both spins, and are converged to about 5%, except beside narrow peaks and in dips. Those at the Fermi level are averaged over about 0.1 eV, so beside a steep edge they take in its tail.", "The rest of the states lies in shells that aren't named, such as most elements' outer s, or in no orbital, as between the atoms. Most metals' empty p shells aren't projected on, so their neighbours' counts and shares take in part of that weight.", "These states are calculated without spin–orbit coupling, which would split Hf 5d."], "values": {"filled_shells": {"Hf 5d": {"electrons_per_atom": 3.6, "centre_eV": -2.13, "lower_mark_eV": -5.6, "upper_mark_eV": -0.5}, "Nb 4d": {"electrons_per_atom": 4.7, "centre_eV": -2.19, "lower_mark_eV": -5.3, "upper_mark_eV": -0.6}, "Al 3p": {"electrons_per_atom": 2.1, "centre_eV": -3.64, "lower_mark_eV": -7.8, "upper_mark_eV": -1.1}}, "states_at_the_fermi_level_per_eV_per_atom": 0.22, "mean_states_per_eV_per_atom_in_ranges_from_the_fermi_level": {"−1.5 to 0 eV": 0.5, "−0.3 to 0 eV": 0.24, "0 to 0.3 eV": 0.2, "0 to 1.5 eV": 0.26}, "shares_at_the_fermi_level_percent": {"Nb 4d": 38, "Hf 5d": 30, "Al 3p": 26, "the rest": 6}, "states_at_the_fermi_level_per_eV_per_atom_of_its_element": {"Hf 5d": 0.52, "Nb 4d": 0.67, "Al 3p": 0.076}}, "structure": {"cell": {"a": 3.872, "c": 8.739}, "sites": [["Hf", "1a", 0, 0, 0], ["Nb", "1d", 0.5, 0.5, 0.5], ["Al", "1b", 0, 0, 0.5], ["Al", "1c", 0.5, 0.5, 0], ["Al", "4i", 0, 0.5, 0.2543]], "relaxed_in": "r²SCAN", "starting_structure": "a guess, made by putting other elements into a structure that a learned potential had relaxed, and scaling its cell"}, "ground_state": {"method": "r²SCAN", "program": "our DFT code", "energy_above_hull_meV_per_atom": 13, "magnetic_order": "none"}, "notes_on_the_results": {"notes": ["Within 1.5 eV of the Fermi level the density of states, per eV and atom and averaged over about 0.1 eV, is highest (0.77) at −1.45 eV. Within 1.5 eV of the Fermi level it is lowest (0.13) at +0.75 eV."]}, "run_times": {"this_property": ["Our DFT code, r²SCAN single point with density of states (8 atoms, 324 k-points, 2,312-point k-mesh for the density of states): 9 s on 16 vCPUs (AMD EPYC)."]}}